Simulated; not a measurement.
{"series": "Pairs of F on a site of O with a defect on a site of Al in θ-Al2O3, at the charge -2", "what_changes": "the partner", "about": "These values are gathered from the members' own records, and the series may have further members that aren't given here. A pair of members is compared in the methods that have both. The methods disagree on it if two put it in opposite orders, each by more than any stated margin, and it's otherwise too close to tell if one is within that margin. Signs are counted likewise. A percentage is null where the mean size is within the margin. Agreement between methods doesn't show that they're right.", "quantities": [{"quantity": "the relaxation volume with the Fermi level tied to the valence band's edge, in Å³", "methods_and_checks": ["Plane-wave PAW DFT, from supercells' stresses, with each method on its own lattice. Against measurements, and as a share of their mean size, HSE06 missed the volumes of 12 dopants in Si, Ge, GaAs and diamond by 20% on average, the pressure shifts of 16 levels in Si, Ge, GaAs and InP by 19%, and the traceless dipoles of 6 defects in Si and diamond by 26%, with every clear sign right. Most of those levels' shifts are largely the band's own. No other host was checked, and so no oxide or nitride."], "members": [{"member": "Hf on a site of Al", "HSE06": 17.5, "DD-r²SCAN": 17.1, "r²SCAN": 17.5}, {"member": "Mg on a site of Al", "HSE06": 10.2, "DD-r²SCAN": 9.7, "r²SCAN": 10.3, "HSEsol": 9.7}, {"member": "a vacancy of Al", "HSE06": -2.1, "DD-r²SCAN": -2.6, "r²SCAN": -2.5}], "agreement": {"margin": 0.7, "all methods": {"on_each_member's_sign": {"agree": 3, "disagree": 0}, "on_each_pair's_order": {"agree": 3, "disagree": 0}}, "DD-r²SCAN against HSE06": {"on_each_member's_sign": {"agree": 3, "disagree": 0}, "on_each_pair's_order": {"agree": 3, "disagree": 0}, "mean_difference": -0.467, "mean_absolute_difference_as_percent_of_the_mean_size": 4.7, "mean_absolute_difference_in_changes_between_members_as_percent_of_their_mean_size": 0.5}, "r²SCAN against HSE06": {"on_each_member's_sign": {"agree": 3, "disagree": 0}, "on_each_pair's_order": {"agree": 3, "disagree": 0}, "mean_difference": -0.1, "mean_absolute_difference_as_percent_of_the_mean_size": 1.7, "mean_absolute_difference_in_changes_between_members_as_percent_of_their_mean_size": 2.6}}}]}